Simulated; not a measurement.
{"material": "Fm-3m NiSi₂(110) on Pnma Sb₂S₃(101)", "family": "metals on semiconductors and insulators", "design": {"substrate": "Sb2S3", "film": "NiSi2", "fit": 1}, "method": "One abrupt interface between two stoichiometric slabs in vacuum, at 0 K, with the film strained to the substrate. Indices are on the axes of each space group's standard setting. Each crystal was relaxed beforehand in r²SCAN+rVV10 in VASP. The learned potential PET-MAD ranked its faces and endings, and with D3 chose the arrangement, and but for magnetic metals and some other magnets set the film's thinning and inner displacements and each slab's far face, which DFT holds as they are. r²SCAN+rVV10 in our DFT code (PAW, 480 eV, dipole correction) relaxed up to 6 Å on each side of the interface, and the same atoms of each slab alone, for up to three pairs of endings. The values are those of the pair with the highest work of separation less the cost of its two cuts, which is the potential's less what the bare slabs gain in DFT. Band edges are those of the unstrained bulk crystals in HSE06, plus any spin–orbit shift from r²SCAN in VASP, lined up by the atoms' potentials in each slab's middle, and followed to the interface along any field there.", "check_against_measurements": {"summary": "The barriers were compared with published measurements on 249 pairs, whatever face was measured and with a pair's two barriers related by its measured gap, and were 0.45 eV off for electrons and 0.53 for holes (root mean square), with the largest misses on wide gaps. Their differences between two substrates under one metal beat predicting none, though for electrons only narrowly without the gaps of over 5 eV, but those between two metals on one substrate didn't: they were 0.44 eV off against 0.38, though 70% of those measured at 0.2 eV or more had the right sign. The works were compared with those of 62 pairs, mostly from liquid drops on ceramics or glass and then raised by 28% (the median by which the solid metals' calculated surface energies exceed their liquids' measured surface tensions), and were 0.76 J/m² too high on average, most of all on nitrides, SiC and diamond, and their differences were worse than predicting none (1.04 against 0.54 J/m²). The dipole is unchecked. Where two metals' barriers were calculated to differ by 0.65 eV or more, the measured difference was typically a third of that, so a ranking of metals is the calculation's, and may not hold in real contacts. The 25 electron barriers that were calculated at 0.6 eV or less, with 1.5 eV or more for holes, were 0.5 eV too low on average. About a fifth of the library was added after this comparison: most of its magnets, ordered alloys and semimetals, every crystal of over 24 atoms, and those with Pr, Nd or a noble gas. Eleven electron barriers with those metals, seven of them Cr's, were then 0.77 eV off, or 0.43 without Cr on BN, which was 2.2 eV too low. Three more were stopped unfinished.", "properties": {"electron barrier": {"bar": "missed, with an error in a change of substrate of 0.63 eV, against a bar of 0.40 and 1.31 for predicting no change", "least_change_taken_as_resolved": "0.65 eV"}, "hole barrier": {"bar": "missed, with an error in a change of substrate of 0.80 eV, against a bar of 0.40 and 1.71 for predicting no change", "least_change_taken_as_resolved": "0.8 eV"}}, "failed": {"a barrier's change between two metals on one substrate": "an error of 0.44 eV, against a bar of 0.40 and 0.38 for predicting no change", "work of separation": "an error in a change of 1.04 J/m², against a bar of 0.45 and 0.54 for predicting no change"}}, "known_limit": "Against measurements of liquid metals on crystals with a gap, this method's works of separation did worse than predicting no change. They are those of ideal, clean faces, and can be many times the measured ones, above all on diamond, SiC and nitrides.", "warnings": ["Nothing tests how far the two crystals would react in time, or whether this interface could be grown. Other faces, endings or oxygen contents can give very different values."], "caution": "Some of these results are doubtful; see the notes after them.", "substrate": {"formula": "Sb2S3", "space_group": "Pnma", "lattice_lengths_A": [11.443, 3.839, 11.22], "face": "(101)", "cells_in_the_ending": 1, "outer_planes_before_relaxing": "S, S at 1.3 Å, Sb at 1.7 Å, SbS at 2.1 Å", "on_the_relaxed_bare_face": "each element's outermost atom lies at a depth of 0.0 Å for S and 1.6 Å for Sb", "hse06_gap_eV": 1.78, "r2scan_rvv10_gap_without_spin_orbit_coupling_eV": 1.47, "spin_orbit_coupling_included": true, "bare_ionisation_energy_eV": 6.26, "bare_electron_affinity_eV": 4.47}, "film": {"formula": "NiSi2", "space_group": "Fm-3m", "lattice_lengths_A": [5.375, 5.375, 5.375], "face": "(110)", "cells_in_the_ending": 1, "outer_planes_before_relaxing": "NiSi₂, NiSi₂ at 1.9 Å", "on_the_relaxed_bare_face": "each element's outermost atom lies at a depth of 0.0 Å for Si and 0.1 Å for Ni", "note": "The lattice lengths are the unstrained crystal's, and the bare levels the strained film's.", "bare_work_function_eV": 4.7}, "fit": "3 cells of NiSi₂(110) on 1 of Sb₂S₃(101), with [1-10] along [010], in 61.5 Å² and 123 atoms; the film is strained by +1.0% and −0.6% in the plane and +0.1% along its normal", "values": {"electron_barrier_eV": 0.33, "hole_barrier_eV": 1.46, "work_of_separation_J_per_m2": 0.47, "shortest_distance_across_A": 2.26, "interface_dipole_eV": -0.09}, "standard_errors": {}, "definitions": {"electron_barrier_eV": "The substrate's conduction edge less the Fermi level.", "hole_barrier_eV": "The Fermi level less the substrate's valence edge.", "work_of_separation_J_per_m2": "The energy to part the interface into two relaxed slabs, with the film still strained.", "shortest_distance_across_A": "The shortest distance between an atom of the substrate and one of the film.", "interface_dipole_eV": "How far joining raises the film's levels against the substrate's, from where a common vacuum level puts them."}, "search": ["the learned potential PET-MAD, with D3's dispersion, relaxed 32 placings, and has a work of separation of 0.52 J/m² for this one", "Sb₂S₃ ends, before relaxing and in one cell of its face, in S, S at 1.3 Å, Sb at 1.7 Å, SbS at 2.1 Å", "NiSi₂ ends, before relaxing and in one cell of its face, in NiSi₂, NiSi₂ at 1.9 Å"], "other_endings": [], "bonding": "shortest distance across 2.26 Å (Si–S, the film's atom first); contacts within 1.17 times their covalent radii and 0.7 Å of both atoms' shortest: Si–S 3.3 per nm² at 2.26–2.27 Å, Ni–S 3.3 per nm² at 2.32–2.40 Å, Si–Sb 1.6 per nm² at 2.87 Å", "structure": {"cell_A": [[3.839, 0.0, 0.0], [0.0, 16.026, 0.0], [0.0, 0.0, 51.2]], "symbols": "S S Sb S Sb Sb S Sb S S S S Sb S Sb Sb S Sb S S S S Sb S Sb Sb S Sb S S S S Sb S Sb Sb S Sb S S S S Sb S Sb Sb S Sb S S S S Sb S Sb Sb S Sb S S Ni Si Si Ni Si Si Ni Si Si Ni Si Si Ni Si Si Ni Si Si Ni Si Si Ni Si Si Ni Si Si Ni Si Si Ni Si Si Ni Si Si Ni Si Si Ni Si Si Ni Si Si Ni Si Si Ni Si Si Ni Si Si Ni Si Si Ni Si Si Ni Si Si", "substrate_atoms": 60, "positions_from_the_learned_potential_A": [[2.88, 14.32, 6.87], [0.96, 11.51, 8.19], [0.96, 14.0, 8.45], [0.95, 8.05, 8.59], [2.87, 6.46, 8.94], [2.89, 10.73, 9.88], [0.96, 4.13, 9.96], [2.88, 2.11, 10.44], [2.88, 12.97, 10.84], [0.96, 0.45, 11.22], [2.87, 6.79, 11.4], [0.96, 10.22, 11.97], [0.95, 5.09, 12.22], [2.88, 3.07, 12.7], [0.96, 12.54, 12.8], [0.96, 0.81, 13.74], [2.88, 15.17, 13.87], [2.88, 9.3, 14.19], [2.88, 11.8, 14.52], [2.88, 6.21, 14.85], [0.96, 9.19, 15.86], [0.96, 3.59, 16.19], [0.96, 6.1, 16.52], [0.96, 0.22, 16.84], [2.88, 14.58, 16.98], [2.88, 2.83, 17.9], [0.96, 12.33, 17.98], [2.88, 10.3, 18.45], [2.88, 5.14, 18.78], [0.96, 8.61, 19.25], [2.88, 14.96, 19.48], [0.96, 2.4, 19.94], [0.96, 13.26, 20.27], [2.88, 11.23, 20.74], [0.96, 4.71, 20.82], [0.96, 8.98, 21.75], [2.88, 7.32, 21.89], [2.88, 1.44, 22.21], [2.88, 3.95, 22.53], [2.88, 14.38, 22.86], [0.96, 1.33, 23.88], [0.96, 11.76, 24.2], [0.96, 14.27, 24.53], [0.96, 8.39, 24.85], [2.88, 6.73, 24.99], [2.88, 10.98, 25.81], [0.96, 4.31, 26.07], [2.88, 2.24, 26.55], [2.88, 13.21, 27.01], [0.96, 0.61, 27.48], [2.87, 6.96, 27.52], [0.96, 10.44, 27.89], [0.95, 5.26, 28.32], [2.88, 3.32, 28.84], [0.95, 12.76, 28.96], [0.95, 1.35, 29.95], [2.88, 15.76, 30.54], [2.88, 9.31, 29.52], [2.88, 11.59, 30.58], [0.96, 8.58, 31.36], [2.88, 11.14, 44.22], [0.96, 9.73, 44.33], [0.96, 7.21, 44.33], [0.96, 8.47, 42.28], [2.88, 7.15, 42.43], [2.88, 9.79, 42.44], [2.87, 11.14, 40.49], [0.95, 9.82, 40.48], [0.95, 7.11, 40.48], [0.95, 8.47, 38.61], [2.87, 7.14, 38.61], [2.87, 9.79, 38.61], [2.87, 11.12, 36.7], [0.95, 9.8, 36.71], [0.95, 7.14, 36.68], [0.96, 8.5, 34.79], [2.88, 7.13, 34.76], [2.88, 9.84, 34.74], [2.88, 11.38, 32.9], [0.96, 10.04, 33.03], [0.96, 6.92, 32.96], [2.88, 5.8, 44.22], [0.96, 4.39, 44.33], [0.96, 1.86, 44.33], [0.96, 3.13, 42.28], [2.88, 1.8, 42.43], [2.88, 4.45, 42.44], [2.87, 5.8, 40.49], [0.95, 4.48, 40.48], [0.95, 1.77, 40.48], [0.95, 3.12, 38.61], [2.87, 1.8, 38.61], [2.87, 4.45, 38.61], [2.87, 5.8, 36.71], [0.95, 4.46, 36.71], [0.95, 1.77, 36.75], [0.95, 3.05, 34.91], [2.87, 1.75, 34.74], [2.87, 4.38, 34.83], [2.88, 5.66, 33.04], [0.96, 4.33, 32.83], [0.95, 1.87, 32.87], [2.88, 0.46, 44.22], [0.96, 15.07, 44.33], [0.96, 12.55, 44.33], [0.96, 13.81, 42.28], [2.88, 12.49, 42.43], [2.88, 15.13, 42.44], [2.87, 0.45, 40.49], [0.95, 15.16, 40.48], [0.95, 12.45, 40.48], [0.95, 13.81, 38.61], [2.87, 12.48, 38.61], [2.87, 15.14, 38.61], [2.87, 0.47, 36.72], [0.95, 15.2, 36.79], [0.96, 12.44, 36.76], [0.96, 13.85, 35.02], [2.88, 12.54, 34.84], [2.88, 15.17, 34.8], [2.87, 0.4, 32.85], [0.96, 15.1, 33.03], [0.96, 12.72, 33.0]], "relaxed_positions_A": [[2.88, 14.32, 6.87], [0.96, 11.51, 8.19], [0.96, 14.0, 8.45], [0.95, 8.05, 8.59], [2.87, 6.46, 8.94], [2.89, 10.73, 9.88], [0.96, 4.13, 9.96], [2.88, 2.11, 10.44], [2.88, 12.97, 10.84], [0.96, 0.45, 11.22], [2.87, 6.79, 11.4], [0.96, 10.22, 11.97], [0.95, 5.09, 12.22], [2.88, 3.07, 12.7], [0.96, 12.54, 12.8], [0.96, 0.81, 13.74], [2.88, 15.17, 13.87], [2.88, 9.3, 14.19], [2.88, 11.8, 14.52], [2.88, 6.21, 14.85], [0.96, 9.19, 15.86], [0.96, 3.59, 16.19], [0.96, 6.1, 16.52], [0.96, 0.22, 16.84], [2.88, 14.58, 16.98], [2.88, 2.83, 17.9], [0.96, 12.33, 17.98], [2.88, 10.3, 18.45], [2.88, 5.14, 18.78], [0.96, 8.61, 19.25], [2.88, 14.96, 19.48], [0.96, 2.4, 19.94], [0.96, 13.26, 20.27], [2.88, 11.23, 20.74], [0.96, 4.71, 20.82], [0.96, 8.98, 21.75], [2.88, 7.32, 21.89], [2.88, 1.44, 22.21], [2.88, 3.95, 22.53], [2.88, 14.38, 22.86], [0.96, 1.33, 23.88], [0.96, 11.76, 24.2], [0.96, 14.27, 24.53], [0.96, 8.39, 24.85], [2.88, 6.73, 24.99], [2.88, 11.12, 25.85], [0.96, 4.43, 26.11], [2.88, 2.29, 26.64], [2.88, 13.43, 26.73], [0.96, 0.68, 27.5], [2.88, 7.09, 27.49], [0.96, 10.68, 27.9], [0.96, 5.4, 28.34], [2.88, 3.43, 28.88], [0.97, 12.9, 28.97], [0.96, 1.45, 30.1], [2.88, 15.83, 30.58], [2.88, 9.39, 29.62], [2.88, 11.58, 30.71], [0.96, 8.27, 31.41], [2.88, 11.03, 44.32], [0.96, 9.62, 44.43], [0.96, 7.09, 44.43], [0.96, 8.35, 42.39], [2.88, 7.03, 42.54], [2.88, 9.68, 42.54], [2.88, 11.02, 40.6], [0.96, 9.71, 40.59], [0.96, 6.99, 40.59], [0.96, 8.35, 38.71], [2.87, 7.02, 38.71], [2.88, 9.68, 38.71], [2.88, 10.99, 36.8], [0.96, 9.68, 36.81], [0.96, 7.03, 36.79], [0.96, 8.39, 34.92], [2.87, 7.03, 34.87], [2.88, 9.7, 34.81], [2.87, 11.17, 32.99], [0.96, 9.83, 33.05], [0.96, 6.78, 33.13], [2.88, 5.68, 44.32], [0.96, 4.28, 44.43], [0.96, 1.75, 44.43], [0.96, 3.01, 42.39], [2.88, 1.69, 42.54], [2.88, 4.33, 42.54], [2.88, 5.68, 40.6], [0.96, 4.37, 40.59], [0.96, 1.65, 40.59], [0.96, 3.01, 38.71], [2.87, 1.68, 38.71], [2.88, 4.34, 38.71], [2.88, 5.69, 36.81], [0.96, 4.34, 36.78], [0.96, 1.65, 36.83], [0.96, 2.93, 34.97], [2.88, 1.61, 34.79], [2.88, 4.25, 34.94], [2.87, 5.55, 33.18], [0.96, 4.25, 32.92], [0.96, 1.71, 32.95], [2.88, 0.34, 44.32], [0.96, 14.96, 44.43], [0.96, 12.43, 44.43], [0.96, 13.7, 42.39], [2.88, 12.37, 42.54], [2.88, 15.02, 42.54], [2.88, 0.34, 40.6], [0.96, 15.05, 40.59], [0.96, 12.34, 40.59], [0.96, 13.69, 38.71], [2.87, 12.36, 38.71], [2.88, 15.02, 38.71], [2.88, 0.36, 36.8], [0.96, 15.07, 36.87], [0.96, 12.32, 36.85], [0.96, 13.71, 35.11], [2.88, 12.4, 34.93], [2.88, 15.03, 34.88], [2.88, 0.23, 32.94], [0.96, 14.92, 33.09], [0.96, 12.53, 33.1]], "largest_force_eV_per_A": 0.059}, "notes_on_the_results": {"warnings": ["The joined cell has rearranged, moving an atom of S in Sb₂S₃ by 1.3 Å, and another search could end elsewhere."]}, "run_times": ["structure search with the learned potential PET-MAD and D3 (123 atoms): 208 s on 16 vCPUs (Intel Xeon).", "r²SCAN+rVV10 potentials and edges of a bulk crystal in our DFT code (20 atoms): 6 s on 16 vCPUs (AMD EPYC).", "HSE06 band edges of a bulk crystal in our DFT code (20 atoms): 18 s on 16 vCPUs (AMD EPYC).", "r²SCAN+rVV10 relaxation of a slab in our DFT code, 3 runs (60 to 123 atoms): 126 to 750 s each on 16 vCPUs (Intel Xeon).", "r²SCAN+rVV10 single point of a slab in our DFT code, 3 runs (60 to 123 atoms): 38 to 449 s each on 16 vCPUs (AMD EPYC)."]}